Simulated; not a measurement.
{"formula": "Ag6Ga", "space_group": "R-3", "property": "plasma frequency and Fermi velocity", "method": {"name": "r²SCAN", "program": "The DFT code and BoltzTraP2 26.3.1", "known_error": "In our tests on 28 metals, its plasma frequencies missed the measured ones by 13% in the median and were mostly too high, most of all in the magnets Fe and FeSn, at 1.7 and 2.6 times the measured."}, "notes": ["BoltzTraP2 interpolated the bands from 882 irreducible k-points. The sums over the Fermi surface are at 300 K, without spin–orbit coupling. The plasma frequency is Drude's, unscreened. All electrons are taken to have one mean free path λ, which isn't calculated. Correlations that make electrons heavier are left out."], "structure": {"cell": {"a": 12.069, "c": 2.863}, "sites": [["Ag", "18f", 0.0405, 0.2318, 0.7238], ["Ga", "3a", 0, 0, 0]], "relaxed_in": "r²SCAN", "starting_structure": "a guess, made by putting other elements into a known structure and scaling its cell"}, "values": {"plasma_frequency_eV": 7.32, "rms_fermi_velocity_1e5_m_per_s": 11.2, "resistivity_times_mean_free_path_1e-16_ohm_m2": 10.8, "lowest_plasma_frequency_eV": 7.21, "highest_plasma_frequency_eV": 7.38, "resistivity_times_mean_free_path_along_best_axis_1e-16_ohm_m2": 10.4, "resistivity_times_mean_free_path_along_worst_axis_1e-16_ohm_m2": 11.1}, "ground_state": {"method": "r²SCAN", "program": "dft", "energy_above_hull_meV_per_atom": 32, "magnetic_order": "none"}, "notes_on_the_results": {"notes": ["The plasma frequency is 7.38 eV in the ab plane and 7.21 along c, with a root mean square of 7.32. On their own k-mesh, these sums have 0.28 states per eV and atom at the Fermi level.", "The resistivity times λ is 11.1 × 10⁻¹⁶ Ω m² in the ab plane and 10.4 along c, with a harmonic mean of 10.8."]}, "run_times": {"this_property": ["r²SCAN single point with band energies (7 atoms, 448 k-points, bands at 122 k-points): 19 s on 4 vCPUs (AMD EPYC).", "r²SCAN single point with band energies, 4 runs (7 atoms, 448 k-points): from 11 s (bands at 320 k-points) to 15 s (bands at 882 k-points) on 16 vCPUs (AMD EPYC), summing to 51 s.", "BoltzTraP2, band interpolation and Boltzmann transport, 3 runs (7 atoms, 5 bands): from 9 s (122 irreducible k-points) to 12 s (882 irreducible k-points) on 4 vCPUs (AMD EPYC), summing to 31 s.", "Together these used 17 vCPU-minutes."]}}